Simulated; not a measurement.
{"material": "P6₃mc GaN(0001)A on P6₃/mmc WSe₂(0001)", "family": "junctions of semiconductors and insulators", "design": {"substrate": "WSe2", "film": "GaN", "fit": 1}, "method": "One abrupt interface between two stoichiometric slabs in vacuum, at 0 K, with the film strained to the substrate. Indices are on the axes of each space group's standard setting. Each crystal was relaxed beforehand in r²SCAN+rVV10 in VASP. The learned potential PET-MAD ranked its faces and endings, and with D3 chose the arrangement, and but for magnetic metals and some other magnets set the film's thinning and inner displacements and each slab's far face, which DFT holds as they are. r²SCAN+rVV10 in our DFT code (PAW, 480 eV, dipole correction) relaxed up to 6 Å on each side of the interface, and the same atoms of each slab alone, for up to three pairs of endings. The values are those of the pair with the highest work of separation less the cost of its two cuts, which is the potential's less what the bare slabs gain in DFT. Band edges are those of the unstrained bulk crystals in HSE06, plus any spin–orbit shift from r²SCAN in VASP, lined up by the atoms' potentials in each slab's middle, and followed to the interface along any field there.", "check_against_measurements": {"summary": "The valence offsets were compared with published measurements on 103 pairs, whatever face was measured, and the conduction offsets on 40, many of them derived from measured gaps. They were 0.91 and 0.93 eV off (root mean square). Half of the valence offsets were within 0.38 eV, but 19 missed by over 1 eV, and the worst by 3.9 eV. Sorted afterwards, those with a face that is said to be made neutral by a partly filled plane, or with a warning of a field, did no better than predicting no change, and those with a gap of over 6 eV were about 1.2 eV off. The work and the dipole are unchecked. About a fifth of the library was added after this comparison: most of its magnets, ordered alloys and semimetals, every crystal of over 24 atoms, and those with Pr, Nd or a noble gas.", "properties": {"valence offset": {"bar": "missed, with a mean error in a change of 0.92 eV, against a bar of 0.35 and 1.76 for predicting no change", "least_change_taken_as_resolved": "0.95 eV"}, "conduction offset": {"bar": "missed, with a mean error in a change of 0.70 eV, against a bar of 0.35 and 1.42 for predicting no change", "least_change_taken_as_resolved": "0.95 eV"}}}, "warnings": ["Nothing tests how far the two crystals would react in time, or whether this interface could be grown. Other faces, endings or oxygen contents can give very different values."], "caution": "Some of these results are doubtful; see the notes after them.", "substrate": {"formula": "WSe2", "space_group": "P6_3/mmc", "lattice_lengths_A": [3.299, 3.299, 13.083], "face": "(0001)", "cells_in_the_ending": 1, "outer_planes_before_relaxing": "Se, W at 1.7 Å", "on_the_relaxed_bare_face": "each element's outermost atom lies at a depth of 0.0 Å for Se and 1.7 Å for W", "hse06_gap_eV": 1.42, "r2scan_rvv10_gap_without_spin_orbit_coupling_eV": 1.12, "spin_orbit_coupling_included": true, "bare_ionisation_energy_eV": 5.12, "bare_electron_affinity_eV": 3.7}, "film": {"formula": "GaN", "space_group": "P6_3mc", "lattice_lengths_A": [3.182, 3.182, 5.183], "face": "(0001)A", "cells_in_the_ending": 4, "outer_planes_before_relaxing": "Ga₃, N₄ at 0.6 Å, Ga₄ at 2.6 Å", "on_the_relaxed_bare_face": "each element's outermost atom lies at a depth of 0.0 Å for Ga and 0.2 Å for N", "note": "The lattice lengths are the unstrained crystal's, and the bare levels the strained film's.", "hse06_gap_eV": 3.2, "r2scan_rvv10_gap_without_spin_orbit_coupling_eV": 2.32, "spin_orbit_coupling_included": true, "bare_ionisation_energy_eV": 5.98, "bare_electron_affinity_eV": 2.78}, "fit": "4 cells of GaN(0001)A on 4 of WSe₂(0001), with [1-210] along [11-20], in 37.7 Å² and 120 atoms; the film is strained by +3.7% and +3.7% in the plane and −1.7% along its normal", "values": {"valence_offset_eV": -0.4, "conduction_offset_eV": 1.38, "work_of_separation_J_per_m2": 0.61, "shortest_distance_across_A": 2.82, "interface_dipole_eV": 0.46, "alignment": "straddling (type I), with the lower conduction edge in WSe₂ and the higher valence edge in WSe₂"}, "standard_errors": {"valence_offset_eV": 0.09, "conduction_offset_eV": 0.09, "interface_dipole_eV": 0.09}, "definitions": {"valence_offset_eV": "The film's valence edge less the substrate's.", "conduction_offset_eV": "The film's conduction edge less the substrate's.", "work_of_separation_J_per_m2": "The energy to part the interface into two relaxed slabs, with the film still strained.", "shortest_distance_across_A": "The shortest distance between an atom of the substrate and one of the film.", "interface_dipole_eV": "How far joining raises the film's levels against the substrate's, from where a common vacuum level puts them.", "standard_errors": "Rough allowances for tied endings, a field in a slab, charge in r²SCAN's bands or a semimetal's gap on the k-mesh. They aren't statistical, and leave out the method's own error."}, "search": ["the learned potential PET-MAD, with D3's dispersion, relaxed 32 placings of 2 pairs of endings, and has a work of separation of 0.70 J/m² for this one", "WSe₂ ends, before relaxing and in one cell of its face, in Se, W at 1.7 Å", "GaN(0001)A is made neutral by a partly filled outer plane, and ends, before relaxing and in 4 cells of its face, in Ga₃, N₄ at 0.6 Å, Ga₄ at 2.6 Å"], "other_endings": ["in the same DFT with GaN ending in N, Ga₄ at 2.0 Å, N₄ at 2.6 Å, which ranks 0.10 J/m² behind: valence offset −2.44 eV, conduction offset −0.65 eV, dipole −0.19 eV and work of separation 0.27 J/m², with a bare ionisation energy of 7.37 eV for GaN and N–Se nearest across (its joined cell's furthest atom, of W, moved 2.17 Å; less sure, for a field in a slab, next to no gap in the joined cell, states deep in a bare slab's gap, a rearranged joined cell and a rearranged bare slab)"], "bonding": "shortest distance across 2.82 Å (Ga–Se, the film's atom first); contacts within 1.17 times their covalent radii and 0.7 Å of both atoms' shortest: Ga–Se 8.0 per nm² at 2.82 Å", "structure": {"cell_A": [[6.599, 0.0, 0.0], [-3.299, 5.715, 0.0], [0.0, 0.0, 64.0]], "symbols": "Se W Se Se W Se Se W Se Se W Se Se W Se Se W Se Se W Se Se W Se Se W Se Se W Se Se W Se Se W Se Se W Se Se W Se Se W Se Se W Se Ga N N N N Ga Ga Ga Ga N N N N Ga Ga Ga Ga N N N N Ga Ga Ga Ga N N N N Ga Ga Ga Ga N N N N Ga Ga Ga Ga N N N N Ga Ga Ga Ga N N N N Ga Ga Ga Ga N N N N Ga Ga Ga Ga N N N N Ga Ga Ga", "substrate_atoms": 48, "positions_from_the_learned_potential_A": [[1.66, 0.95, 7.78], [0.0, 1.9, 9.44], [1.65, 0.95, 11.1], [-0.0, 1.9, 14.42], [1.65, 0.95, 16.09], [-0.0, 1.9, 17.75], [1.65, 0.95, 20.96], [-0.0, 1.9, 22.63], [1.65, 0.95, 24.29], [-0.01, 1.9, 27.58], [1.64, 0.94, 29.24], [-0.01, 1.9, 30.87], [0.01, 3.8, 7.78], [-1.65, 4.76, 9.44], [0.0, 3.8, 11.1], [-1.65, 4.76, 14.42], [-0.0, 3.81, 16.09], [-1.65, 4.76, 17.75], [-0.0, 3.81, 20.96], [-1.65, 4.76, 22.63], [-0.0, 3.81, 24.29], [-1.66, 4.75, 27.58], [0.01, 3.81, 29.25], [-1.66, 4.75, 30.87], [4.96, 0.95, 7.78], [3.3, 1.9, 9.44], [4.95, 0.95, 11.1], [3.3, 1.9, 14.42], [4.95, 0.95, 16.09], [3.3, 1.9, 17.75], [4.95, 0.95, 20.96], [3.3, 1.9, 22.63], [4.95, 0.95, 24.29], [3.3, 1.9, 27.58], [4.94, 0.92, 29.25], [3.3, 1.9, 30.87], [3.31, 3.8, 7.78], [1.65, 4.76, 9.44], [3.3, 3.8, 11.1], [1.65, 4.76, 14.42], [3.3, 3.81, 16.09], [1.65, 4.76, 17.75], [3.3, 3.81, 20.96], [1.65, 4.76, 22.63], [3.3, 3.81, 24.29], [1.64, 4.76, 27.57], [3.27, 3.81, 29.25], [1.64, 4.75, 30.94], [1.63, 2.86, 56.22], [3.28, 5.7, 54.11], [1.63, 2.85, 54.3], [4.93, 2.85, 54.11], [-0.02, 5.7, 54.11], [1.63, 4.8, 53.74], [-0.06, 1.87, 53.74], [3.32, 1.87, 53.74], [-1.67, 4.75, 53.78], [1.63, 4.74, 51.74], [-0.01, 1.9, 51.74], [3.27, 1.9, 51.74], [-1.67, 4.75, 51.73], [3.28, 5.7, 51.23], [1.63, 2.85, 51.2], [4.93, 2.85, 51.23], [-0.02, 5.7, 51.23], [3.28, 5.71, 49.24], [1.63, 2.85, 49.24], [4.93, 2.85, 49.24], [-0.02, 5.71, 49.24], [1.63, 4.75, 48.65], [-0.02, 1.9, 48.65], [3.28, 1.9, 48.65], [-1.67, 4.75, 48.65], [1.63, 4.75, 46.69], [-0.02, 1.9, 46.69], [3.28, 1.9, 46.69], [-1.67, 4.75, 46.69], [3.28, 5.71, 46.1], [1.63, 2.85, 46.1], [4.93, 2.85, 46.1], [-0.02, 5.71, 46.1], [3.28, 5.71, 44.14], [1.63, 2.85, 44.14], [4.93, 2.85, 44.14], [-0.02, 5.71, 44.14], [1.63, 4.75, 43.56], [-0.02, 1.9, 43.56], [3.28, 1.9, 43.56], [-1.67, 4.75, 43.56], [1.63, 4.75, 41.6], [-0.02, 1.9, 41.6], [3.28, 1.9, 41.6], [-1.67, 4.75, 41.6], [3.28, 5.71, 41.01], [1.63, 2.85, 41.01], [4.93, 2.85, 41.01], [-0.02, 5.71, 41.01], [3.28, 5.71, 39.05], [1.63, 2.85, 39.05], [4.93, 2.85, 39.05], [-0.02, 5.71, 39.05], [1.63, 4.75, 38.46], [-0.02, 1.9, 38.46], [3.28, 1.9, 38.46], [-1.67, 4.75, 38.46], [1.63, 4.75, 36.53], [-0.03, 1.9, 36.51], [3.28, 1.89, 36.51], [-1.67, 4.74, 36.51], [3.25, 5.68, 35.89], [1.63, 2.88, 35.88], [4.93, 2.84, 36.0], [0.01, 5.68, 35.88], [0.03, 0.02, 33.97], [1.63, 2.79, 33.97], [4.93, 2.85, 33.96], [3.22, 0.02, 33.97], [0.03, 1.87, 33.66], [3.23, 1.87, 33.66], [-1.67, 4.81, 33.66]], "relaxed_positions_A": [[1.66, 0.95, 7.78], [0.0, 1.9, 9.44], [1.65, 0.95, 11.1], [0.0, 1.9, 14.42], [1.65, 0.95, 16.09], [0.0, 1.9, 17.75], [1.65, 0.95, 20.96], [0.0, 1.9, 22.63], [1.65, 0.95, 24.29], [-0.01, 1.9, 27.56], [1.64, 0.94, 29.22], [-0.01, 1.9, 30.87], [0.01, 3.8, 7.78], [-1.65, 4.76, 9.44], [0.0, 3.8, 11.1], [-1.65, 4.76, 14.42], [0.0, 3.81, 16.09], [-1.65, 4.76, 17.75], [0.0, 3.81, 20.96], [-1.65, 4.76, 22.63], [0.0, 3.81, 24.29], [-1.66, 4.75, 27.56], [0.01, 3.81, 29.22], [-1.66, 4.75, 30.87], [4.96, 0.95, 7.78], [3.3, 1.9, 9.44], [4.95, 0.95, 11.1], [3.3, 1.9, 14.42], [4.95, 0.95, 16.09], [3.3, 1.9, 17.75], [4.95, 0.95, 20.96], [3.3, 1.9, 22.63], [4.95, 0.95, 24.29], [3.29, 1.9, 27.56], [4.94, 0.92, 29.22], [3.29, 1.9, 30.87], [3.31, 3.8, 7.78], [1.65, 4.76, 9.44], [3.3, 3.8, 11.1], [1.65, 4.76, 14.42], [3.3, 3.81, 16.09], [1.65, 4.76, 17.75], [3.3, 3.81, 20.96], [1.65, 4.76, 22.63], [3.3, 3.81, 24.29], [1.64, 4.75, 27.54], [3.27, 3.81, 29.22], [1.64, 4.75, 30.94], [1.63, 2.85, 56.21], [3.28, 5.7, 54.1], [1.63, 2.85, 54.29], [4.93, 2.85, 54.1], [-0.02, 5.7, 54.1], [1.63, 4.8, 53.73], [-0.06, 1.87, 53.73], [3.32, 1.87, 53.73], [-1.67, 4.75, 53.77], [1.63, 4.74, 51.72], [-0.01, 1.9, 51.72], [3.27, 1.9, 51.72], [-1.67, 4.75, 51.71], [3.29, 5.7, 51.22], [1.63, 2.85, 51.19], [4.93, 2.85, 51.22], [-0.02, 5.7, 51.22], [3.28, 5.7, 49.22], [1.63, 2.85, 49.22], [4.93, 2.85, 49.22], [-0.02, 5.7, 49.22], [1.63, 4.75, 48.64], [-0.02, 1.89, 48.64], [3.28, 1.89, 48.64], [-1.67, 4.75, 48.64], [1.63, 4.75, 46.68], [-0.02, 1.9, 46.68], [3.28, 1.9, 46.68], [-1.67, 4.75, 46.68], [3.28, 5.7, 46.09], [1.63, 2.85, 46.09], [4.93, 2.85, 46.09], [-0.02, 5.7, 46.09], [3.28, 5.7, 44.13], [1.63, 2.85, 44.13], [4.93, 2.85, 44.13], [-0.02, 5.7, 44.13], [1.63, 4.75, 43.55], [-0.02, 1.89, 43.55], [3.28, 1.89, 43.55], [-1.67, 4.75, 43.55], [1.63, 4.75, 41.58], [-0.02, 1.9, 41.58], [3.28, 1.9, 41.58], [-1.67, 4.75, 41.58], [3.28, 5.7, 41.0], [1.63, 2.85, 41.0], [4.93, 2.85, 41.0], [-0.02, 5.7, 41.0], [3.28, 5.7, 39.04], [1.63, 2.85, 39.04], [4.93, 2.85, 39.04], [-0.02, 5.7, 39.04], [1.63, 4.75, 38.45], [-0.02, 1.89, 38.45], [3.28, 1.89, 38.45], [-1.67, 4.75, 38.45], [1.63, 4.75, 36.51], [-0.02, 1.9, 36.48], [3.28, 1.9, 36.48], [-1.67, 4.75, 36.48], [3.24, 5.68, 35.88], [1.63, 2.89, 35.88], [4.93, 2.85, 35.99], [0.02, 5.68, 35.87], [0.03, 0.02, 33.94], [1.63, 2.79, 33.94], [4.93, 2.85, 33.94], [3.23, 0.02, 33.94], [0.02, 1.87, 33.69], [3.24, 1.87, 33.69], [-1.67, 4.8, 33.69]], "largest_force_eV_per_A": 0.024}, "notes_on_the_results": {"warnings": ["The slab of GaN carries a field, by which its levels are put 0.60 eV lower at the interface than in its middle. The values are less sure for that.", "Alone, the slab of GaN has states deep in its gap, as a face that isn't fully reconstructed does. Its bare levels, the dipole and the work may therefore be far from a real surface's, and so may the line-up where the crystals hardly bond.", "The joined cell has next to no gap in r²SCAN, so the offsets depend on how the states there are filled.", "Alone, the slab of WSe₂ has rearranged, moving an atom of Se by 1.9 Å. Its bare levels are that slab's, and the work is measured against it."]}, "run_times": ["structure search with the learned potential PET-MAD and D3 (120 atoms): 209 s on 16 vCPUs (AMD EPYC).", "r²SCAN+rVV10 potentials and edges of a bulk crystal in our DFT code, 2 runs (4 to 6 atoms): 6 s each on 16 vCPUs (AMD EPYC, Intel Xeon).", "HSE06 band edges of a bulk crystal in our DFT code, 2 runs (4 to 6 atoms): 9 to 15 s each on 16 vCPUs (AMD EPYC, Intel Xeon).", "r²SCAN+rVV10 relaxation of a slab in our DFT code, 5 runs (48 to 120 atoms): 46 to 985 s each on 16 vCPUs (AMD EPYC, Intel Xeon).", "r²SCAN+rVV10 single point of a slab in our DFT code, 5 runs (48 to 120 atoms): 25 to 596 s each on 16 vCPUs (AMD EPYC, Intel Xeon)."]}